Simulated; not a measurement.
{"material": "Fm-3m PrH₂(111) on Fm-3m AgCl(111)", "family": "metals on semiconductors and insulators", "design": {"substrate": "AgCl", "film": "PrH2", "fit": 1}, "method": "One abrupt interface between two stoichiometric slabs in vacuum, at 0 K, with the film strained to the substrate. Indices are on the axes of each space group's standard setting. Each crystal was relaxed beforehand in r²SCAN+rVV10 in VASP. The learned potential PET-MAD ranked its faces and endings, and with D3 chose the arrangement, and but for magnetic metals and some other magnets set the film's thinning and inner displacements and each slab's far face, which DFT holds as they are. r²SCAN+rVV10 in our DFT code (PAW, 480 eV, dipole correction) relaxed up to 6 Å on each side of the interface, and the same atoms of each slab alone, for up to three pairs of endings. The values are those of the pair with the highest work of separation less the cost of its two cuts, which is the potential's less what the bare slabs gain in DFT. Band edges are those of the unstrained bulk crystals in HSE06, plus any spin–orbit shift from r²SCAN in VASP, lined up by the atoms' potentials in each slab's middle, and followed to the interface along any field there.", "check_against_measurements": {"summary": "The barriers were compared with published measurements on 249 pairs, whatever face was measured and with a pair's two barriers related by its measured gap, and were 0.45 eV off for electrons and 0.53 for holes (root mean square), with the largest misses on wide gaps. Their differences between two substrates under one metal beat predicting none, though for electrons only narrowly without the gaps of over 5 eV, but those between two metals on one substrate didn't: they were 0.44 eV off against 0.38, though 70% of those measured at 0.2 eV or more had the right sign. The works were compared with those of 62 pairs, mostly from liquid drops on ceramics or glass and then raised by 28% (the median by which the solid metals' calculated surface energies exceed their liquids' measured surface tensions), and were 0.76 J/m² too high on average, most of all on nitrides, SiC and diamond, and their differences were worse than predicting none (1.04 against 0.54 J/m²). The dipole is unchecked. Where two metals' barriers were calculated to differ by 0.65 eV or more, the measured difference was typically a third of that, so a ranking of metals is the calculation's, and may not hold in real contacts. The 25 electron barriers that were calculated at 0.6 eV or less, with 1.5 eV or more for holes, were 0.5 eV too low on average. About a fifth of the library was added after this comparison: most of its magnets, ordered alloys and semimetals, every crystal of over 24 atoms, and those with Pr, Nd or a noble gas. Eleven electron barriers with those metals, seven of them Cr's, were then 0.77 eV off, or 0.43 without Cr on BN, which was 2.2 eV too low. Three more were stopped unfinished.", "properties": {"electron barrier": {"bar": "missed, with an error in a change of substrate of 0.63 eV, against a bar of 0.40 and 1.31 for predicting no change", "least_change_taken_as_resolved": "0.65 eV"}, "hole barrier": {"bar": "missed, with an error in a change of substrate of 0.80 eV, against a bar of 0.40 and 1.71 for predicting no change", "least_change_taken_as_resolved": "0.8 eV"}}, "failed": {"a barrier's change between two metals on one substrate": "an error of 0.44 eV, against a bar of 0.40 and 0.38 for predicting no change", "work of separation": "an error in a change of 1.04 J/m², against a bar of 0.45 and 0.54 for predicting no change"}}, "known_limit": "Against measurements of liquid metals on crystals with a gap, this method's works of separation did worse than predicting no change. They are those of ideal, clean faces, and can be many times the measured ones, above all on diamond, SiC and nitrides. Our DFT code often warns that a k-mesh, which is shifted off Γ, lacks the crystal's symmetry. For 107 bulk crystals with that warning, the HSE06 gaps were within 0.1 eV of VASP's. Its effect on the slabs is untested.", "warnings": ["The 4f electrons of Pr are held in the core, as for a trivalent atom, by pslibrary's PAW files with an added f projector that was set by agreement with VASP.", "Nothing tests how far the two crystals would react in time, or whether this interface could be grown. Other faces, endings or oxygen contents can give very different values."], "caution": "Some of these results are doubtful; see the notes after them.", "substrate": {"formula": "AgCl", "space_group": "Fm-3m", "lattice_lengths_A": [5.502, 5.502, 5.502], "face": "(111)", "cells_in_the_ending": 4, "outer_planes_before_relaxing": "Ag₂, Cl₄ at 1.6 Å", "on_the_relaxed_bare_face": "each element's outermost atom lies at a depth of 0.0 Å for Cl and 0.6 Å for Ag", "hse06_gap_eV": 2.36, "r2scan_rvv10_gap_without_spin_orbit_coupling_eV": 1.42, "spin_orbit_coupling_included": true, "bare_ionisation_energy_eV": 6.89, "bare_electron_affinity_eV": 4.53}, "film": {"formula": "PrH2", "space_group": "Fm-3m", "lattice_lengths_A": [5.542, 5.542, 5.542], "face": "(111)", "cells_in_the_ending": 1, "outer_planes_before_relaxing": "H, Pr at 0.8 Å, H at 1.6 Å", "on_the_relaxed_bare_face": "each element's outermost atom lies at a depth of 0.0 Å for H and 1.0 Å for Pr", "note": "The lattice lengths are the unstrained crystal's, and the bare levels the strained film's.", "bare_work_function_eV": 2.91}, "fit": "4 cells of PrH₂(111) on 4 of AgCl(111), with [01-1] along [10-1], in 52.4 Å² and 104 atoms; the film is strained by −0.7% and −0.7% in the plane and +0.5% along its normal", "values": {"electron_barrier_eV": -0.15, "hole_barrier_eV": 2.51, "work_of_separation_J_per_m2": 1.07, "shortest_distance_across_A": 1.85, "interface_dipole_eV": -1.47}, "standard_errors": {"electron_barrier_eV": 0.2, "hole_barrier_eV": 0.2, "interface_dipole_eV": 0.2}, "definitions": {"electron_barrier_eV": "The substrate's conduction edge less the Fermi level.", "hole_barrier_eV": "The Fermi level less the substrate's valence edge.", "work_of_separation_J_per_m2": "The energy to part the interface into two relaxed slabs, with the film still strained.", "shortest_distance_across_A": "The shortest distance between an atom of the substrate and one of the film.", "interface_dipole_eV": "How far joining raises the film's levels against the substrate's, from where a common vacuum level puts them.", "standard_errors": "Rough allowances for tied endings, a field in a slab, charge in r²SCAN's bands or a semimetal's gap on the k-mesh. They aren't statistical, and leave out the method's own error."}, "search": ["the learned potential PET-MAD, with D3's dispersion, relaxed 32 placings, and has a work of separation of 1.18 J/m² for this one", "AgCl(111) is made neutral by a partly filled outer plane, and ends, before relaxing and in 4 cells of its face, in Ag₂, Cl₄ at 1.6 Å", "PrH₂ ends, before relaxing and in one cell of its face, in H, Pr at 0.8 Å, H at 1.6 Å", "the potential has no spin, and was given La in place of Pr"], "other_endings": [], "bonding": "shortest distance across 1.85 Å (H–Ag, the film's atom first); contacts within 1.17 times their covalent radii and 0.7 Å of both atoms' shortest: H–Ag 3.8 per nm² at 1.85 Å, Pr–Cl 7.6 per nm² at 3.05–3.28 Å", "structure": {"cell_A": [[7.781, 0.0, 0.0], [-3.891, 6.739, 0.0], [0.0, 0.0, 48.0]], "symbols": "Ag Ag Cl Cl Cl Cl Ag Ag Ag Ag Cl Cl Cl Cl Ag Ag Ag Ag Cl Cl Cl Cl Ag Ag Ag Ag Cl Cl Cl Cl Ag Ag Ag Ag Cl Cl Cl Cl Ag Ag Ag Ag Cl Cl Cl Cl Ag Ag Ag Ag Cl Cl Cl Cl Ag Ag H Pr H H Pr H H Pr H H Pr H H Pr H H Pr H H Pr H H Pr H H Pr H H Pr H H Pr H H Pr H H Pr H H Pr H H Pr H H Pr H", "substrate_atoms": 56, "positions_from_the_learned_potential_A": [[2.07, 5.66, 7.29], [4.02, 2.29, 7.29], [0.01, 4.46, 7.73], [1.95, 1.09, 7.73], [4.42, 4.77, 7.23], [6.37, 1.4, 7.23], [-3.88, 6.73, 9.24], [-1.93, 3.36, 9.24], [-0.0, 6.71, 9.18], [1.94, 3.34, 9.18], [1.96, 5.63, 10.83], [3.91, 2.26, 10.83], [-1.95, 5.61, 10.91], [-0.0, 2.24, 10.91], [1.95, 1.12, 12.46], [-0.0, 4.49, 12.46], [5.84, 1.12, 12.46], [3.89, 4.49, 12.46], [-0.0, 0.0, 14.05], [-1.95, 3.37, 14.05], [3.89, 0.0, 14.05], [1.95, 3.37, 14.05], [3.89, 2.25, 15.64], [1.95, 5.62, 15.64], [-0.0, 2.25, 15.64], [-1.95, 5.62, 15.64], [1.95, 1.12, 17.23], [-0.0, 4.49, 17.23], [5.84, 1.12, 17.23], [3.89, 4.49, 17.23], [-1.95, 3.37, 18.82], [7.78, 0.0, 18.82], [1.95, 3.37, 18.82], [3.89, 0.0, 18.82], [3.89, 2.25, 20.41], [1.95, 5.62, 20.41], [-0.0, 2.25, 20.41], [-1.95, 5.62, 20.41], [-0.0, 4.49, 21.99], [1.95, 1.12, 21.99], [3.89, 4.49, 21.99], [5.84, 1.12, 21.99], [5.75, 3.34, 23.72], [3.85, 6.73, 23.67], [1.94, 3.48, 23.68], [0.08, 6.7, 23.68], [1.98, 5.65, 25.44], [3.74, 2.17, 25.15], [-1.91, 5.67, 25.08], [0.03, 2.28, 25.07], [-0.32, 4.34, 26.97], [1.04, 0.64, 27.12], [3.94, 4.43, 26.93], [5.78, 1.23, 26.92], [3.54, 0.27, 27.3], [1.98, 2.98, 27.29], [1.69, 5.48, 40.77], [1.69, 0.99, 39.81], [1.69, 3.23, 39.01], [1.69, 0.99, 37.47], [1.69, 3.24, 36.57], [1.69, 5.48, 35.7], [1.68, 3.24, 34.13], [1.69, 5.48, 33.26], [1.68, 0.99, 32.43], [1.68, 5.48, 30.79], [-0.26, 4.36, 29.95], [1.7, 3.2, 29.22], [-0.26, 2.11, 40.77], [3.64, 4.36, 39.81], [3.63, 6.6, 39.01], [3.63, 4.36, 37.47], [3.64, 6.61, 36.57], [-0.25, 2.11, 35.7], [3.63, 6.61, 34.13], [-0.26, 2.12, 33.28], [3.63, 4.36, 32.36], [-0.28, 2.14, 30.82], [5.58, 1.01, 29.94], [3.61, 6.59, 29.56], [-2.2, 5.48, 40.77], [5.58, 0.99, 39.81], [5.58, 3.23, 39.01], [5.58, 0.99, 37.47], [5.58, 3.24, 36.57], [-2.2, 5.48, 35.7], [5.57, 3.24, 34.14], [-2.2, 5.48, 33.28], [5.58, 0.99, 32.36], [-2.2, 5.46, 30.82], [3.65, 4.35, 29.94], [5.58, 3.24, 29.36], [3.63, 2.11, 40.77], [-0.25, 4.36, 39.81], [-0.26, 6.6, 39.01], [-0.26, 4.36, 37.47], [-0.25, 6.61, 36.57], [3.64, 2.11, 35.7], [-0.26, 6.6, 34.13], [3.63, 2.11, 33.27], [-0.26, 4.36, 32.36], [3.63, 2.11, 30.82], [1.66, 0.98, 30.05], [-0.28, 6.64, 29.22]], "relaxed_positions_A": [[2.07, 5.66, 7.29], [4.02, 2.29, 7.29], [0.01, 4.46, 7.73], [1.95, 1.09, 7.73], [4.42, 4.77, 7.23], [6.37, 1.4, 7.23], [-3.88, 6.73, 9.24], [-1.93, 3.36, 9.24], [-0.0, 6.71, 9.18], [1.94, 3.34, 9.18], [1.96, 5.63, 10.83], [3.91, 2.26, 10.83], [-1.95, 5.61, 10.91], [-0.0, 2.24, 10.91], [1.95, 1.12, 12.46], [0.0, 4.49, 12.46], [5.84, 1.12, 12.46], [3.89, 4.49, 12.46], [0.0, 0.0, 14.05], [-1.95, 3.37, 14.05], [3.89, 0.0, 14.05], [1.95, 3.37, 14.05], [3.89, 2.25, 15.64], [1.95, 5.62, 15.64], [0.0, 2.25, 15.64], [-1.95, 5.62, 15.64], [1.95, 1.12, 17.23], [0.0, 4.49, 17.23], [5.84, 1.12, 17.23], [3.89, 4.49, 17.23], [-1.95, 3.37, 18.82], [7.78, 0.0, 18.82], [1.95, 3.37, 18.82], [3.89, 0.0, 18.82], [3.89, 2.25, 20.41], [1.95, 5.62, 20.41], [0.0, 2.25, 20.41], [-1.95, 5.62, 20.41], [0.0, 4.49, 21.99], [1.95, 1.12, 21.99], [3.89, 4.49, 21.99], [5.84, 1.12, 21.99], [5.78, 3.34, 23.59], [3.87, 6.73, 23.53], [1.96, 3.39, 23.69], [0.02, 6.74, 23.69], [2.01, 5.67, 25.3], [3.83, 2.22, 25.3], [-1.94, 5.55, 25.09], [-0.06, 2.3, 25.08], [-0.13, 4.43, 26.88], [1.17, 0.69, 26.84], [3.92, 4.5, 26.84], [5.84, 1.17, 26.85], [3.58, 0.37, 27.59], [2.09, 2.94, 27.59], [1.68, 5.48, 40.57], [1.69, 0.99, 39.61], [1.68, 3.23, 38.82], [1.68, 0.99, 37.27], [1.69, 3.24, 36.37], [1.68, 5.48, 35.5], [1.68, 3.24, 33.99], [1.68, 5.48, 33.12], [1.69, 0.99, 32.38], [1.69, 5.49, 30.7], [-0.28, 4.35, 29.93], [1.69, 3.22, 29.37], [-0.26, 2.11, 40.57], [3.63, 4.36, 39.61], [3.63, 6.6, 38.82], [3.63, 4.36, 37.27], [3.63, 6.61, 36.37], [-0.26, 2.11, 35.5], [3.63, 6.61, 33.98], [-0.27, 2.13, 33.15], [3.63, 4.36, 32.32], [-0.27, 2.14, 30.76], [5.6, 1.04, 29.96], [3.62, 6.6, 29.4], [-2.21, 5.48, 40.57], [5.58, 0.99, 39.61], [5.57, 3.23, 38.82], [5.57, 0.99, 37.27], [5.58, 3.24, 36.37], [-2.21, 5.48, 35.5], [5.57, 3.24, 33.99], [-2.2, 5.47, 33.15], [5.58, 0.99, 32.32], [-2.19, 5.46, 30.76], [3.69, 4.36, 29.96], [5.59, 3.25, 29.28], [3.63, 2.11, 40.57], [-0.26, 4.36, 39.61], [-0.26, 6.6, 38.82], [-0.26, 4.36, 37.27], [-0.26, 6.61, 36.37], [3.63, 2.11, 35.5], [-0.26, 6.61, 33.99], [3.64, 2.12, 33.15], [-0.26, 4.36, 32.31], [3.62, 2.11, 30.76], [1.64, 0.97, 30.07], [-0.28, 6.62, 29.37]], "largest_force_eV_per_A": 0.031}, "notes_on_the_results": {"warnings": ["AgCl's bare levels, and so the dipole, are those of its partly filled plane, and may be far from a real surface's. So may the line-up, where the crystals hardly bond.", "The Fermi level has reached r²SCAN's own conduction band, whose carriers hold it back, so the barriers are less sure. The edges are read just behind the relaxed atoms.", "A negative barrier's size isn't reliable, since the edges were corrected after the charge had settled, and the k-mesh misses the band's extremum. It means that there is little or no barrier, and that the other is about the gap.", "Alone, the slab of AgCl has rearranged, moving an atom of Ag by 1.5 Å. Its bare levels are that slab's, and the work is measured against it."]}, "run_times": ["structure search with the learned potential PET-MAD and D3 (104 atoms): 225 s on 16 vCPUs (AMD EPYC).", "r²SCAN+rVV10 potentials and edges of a bulk crystal in our DFT code (2 atoms): 7 s on 16 vCPUs (Intel Xeon).", "HSE06 band edges of a bulk crystal in our DFT code (2 atoms): 9 s on 16 vCPUs (Intel Xeon).", "r²SCAN+rVV10 relaxation of a slab in our DFT code, 3 runs (48 to 104 atoms): 100 to 1,608 s each on 16 vCPUs (Intel Xeon).", "r²SCAN+rVV10 single point of a slab in our DFT code, 3 runs (48 to 104 atoms): 71 to 576 s each on 16 vCPUs (Intel Xeon)."]}